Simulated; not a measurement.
{"formula": "VSe2Br2", "space_group": "P-1", "property": "magnetic ground state among collinear orders", "method": {"name": "r²SCAN+rVV10", "program": "dft", "known_error": "On insulators without a U in our tests, it told rightly whether a magnet has a net moment or is an antiferromagnet in 124 of 135, missed measured ordered moments by 0.4 μB on average, and gave an order to 9 of 22 that really have none. Its competing phases and elements may have used any of our builds. Put on one zero, their energies agreed within 0.13 meV per atom in nine of ten, but about one magnetic run in fifty ended in another state."}, "notes": ["The moments are spins alone, and a site's is that within a sphere whose radius is about 0.4 of its atom's shortest bond.", "Without a U, the gap in r²SCAN+rVV10 of a compound with moments on an open d shell can be several times too narrow."], "caution": "Some of these results are doubtful; see the notes after them.", "values": {"magnetic_order": "antiferromagnetic", "kind_of_order_is_decided_in_this_method": true, "net_moment_μB_per_formula_unit": 0.0, "site_moments_μB": {"V": [1.3, -1.3]}, "list_of_orders": [{"order": "spins opposed in all of the V–V pairs at 3.37 Å, none at 4.17 Å, none at 4.20 Å, all at 6.56 Å and none at 6.58 Å", "energy_meV_per_magnetic_atom": -11.4}, {"order": "spins opposed in all of the V–V pairs at 3.37 Å, all at 4.17 Å, all at 4.20 Å, none at 6.56 Å and none at 6.58 Å", "energy_meV_per_magnetic_atom": -11.4}, {"order": "the ground state's order (spins opposed in all of the V–V pairs at 3.37 Å, all at 4.17 Å, all at 4.20 Å, all at 6.56 Å and none at 6.58 Å)", "energy_meV_per_magnetic_atom": -11.2}, {"order": "spins opposed in all of the V–V pairs at 3.37 Å, none at 4.17 Å, none at 4.20 Å, none at 6.56 Å and none at 6.58 Å", "energy_meV_per_magnetic_atom": -11.1}, {"order": "parallel spins", "energy_meV_per_magnetic_atom": 0}]}, "structure": {"cell": {"a": 6.571, "b": 6.746, "c": 7.171, "alpha": 67.79, "beta": 69.13, "gamma": 60.93}, "sites": [["V", "2i", 0.136, 0.2246, 0.0012], ["Se", "2i", 0.0815, 0.5869, 0.6877], ["Se", "2i", 0.2512, 0.4661, 0.1168], ["Br", "2i", 0.1649, 0.9884, 0.7693], ["Br", "2i", 0.4147, 0.8572, 0.2319]], "relaxed_in": "r²SCAN+rVV10", "starting_structure": "a guess, made by putting other elements into another crystal's structure, and relaxing or resizing it with learned potentials"}, "ground_state": {"method": "r²SCAN+rVV10", "program": "dft", "energy_above_hull_meV_per_atom": 68}, "notes_on_the_results": {"notes": ["By their coarse meshes of k-points, the list's energies can be several meV off.", "Spins are opposed in all of the V–V pairs at 3.24 Å and in all at 4.21 Å. The spins form alternating (010) layers, 2.6 to 3.1 Å apart.", "This is the lowest state found from 17 collinear starts. The list's distances and energies, per V, are from rougher runs with fewer k-points, on the structure relaxed from parallel spins. With the two compared states relaxed and with the full k-points, this state lies 23 meV per V below parallel spins. The order that is lowest in the list has no final run to set against this one, so the pattern of the opposed spins is in doubt. The list leaves out further states, from −10.7 up.", "This order ends lower than in the list, after a relaxation that strains the crystal by up to 1.1% and shifts atoms by up to 0.05 Å."]}}